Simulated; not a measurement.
{"series": "Local modes of C_O–La_Zr in monoclinic ZrO₂, by charge", "what_changes": "the charge", "about": "These values are gathered from the members' own records, and the series may have further members that aren't given here. A pair of members is compared in the methods that have both. The methods disagree on it if two put it in opposite orders, each by more than any stated margin, and it's otherwise too close to tell if one is within that margin. Signs are counted likewise. A percentage is null where the mean size is within the margin. Agreement between methods doesn't show that they're right.", "quantities": [{"quantity": "the harmonic wavenumber of the highest local vibrational mode of the defect's light atoms and their neighbours, in cm⁻¹", "methods_and_checks": ["Plane-wave PAW DFT in VASP, by finite displacements, in cells of 64 to 224 sites. Each method relaxes the defect itself, on one fixed lattice. A mode counts as local only outside the host's phonon bands, so a defect with none may still vibrate faster than one whose mode lies in a gap between them. Another method's value is for the mode that is highest in r²SCAN, though it may not be that method's own highest. It's r²SCAN's value times their ratio, which may be from a smaller cell or fewer k-points. A small v is a vacancy. For modes of heavier atoms, r²SCAN passed a check against 45 measured lines in semiconductors, with none in an oxide. It found no mode for one. Its harmonic values of the rest were 2.0% off on average and 9% at worst, and its changes between defects in one host were 8% off, with the right sign in 269 of the 270 that were over 3%. HSE06 was about 2% off, and PBEsol and RPBE 3 to 4% too low."], "members": [{"member": "-1", "note": "In r²SCAN it lies 7% above the host's phonon bands. The light atom with the largest share is C (81%), which is nearest to O at 1.53 Å and Zr at 2.09 Å.", "r²SCAN": 865.0, "HSE06": 872.0, "PBEsol": 849.0, "RPBE": 852.0}, {"member": "0", "note": "In r²SCAN it lies 30% above the host's phonon bands. The light atom with the largest share is C (57%), which is nearest to O at 1.39 Å and Zr at 2.14 Å.", "r²SCAN": 1051.0, "HSE06": 1106.0, "PBEsol": 1063.0, "RPBE": 1036.0}, {"member": "+3", "note": "In r²SCAN it lies 60% above the host's phonon bands. The light atom with the largest share is C (59%), which is nearest to O at 1.31 Å and O at 1.31 Å. Its form may be metastable in r²SCAN.", "r²SCAN": 1289.0, "HSE06": 1346.0, "PBEsol": 1263.0, "RPBE": 1255.0}], "agreement": {"margin": 10.0, "all methods": {"on_each_member's_sign": {"agree": 3, "disagree": 0}, "on_each_pair's_order": {"agree": 3, "disagree": 0}}, "HSE06 against r²SCAN": {"on_each_member's_sign": {"agree": 3, "disagree": 0}, "on_each_pair's_order": {"agree": 3, "disagree": 0}, "mean_difference": 39.7, "mean_absolute_difference_as_percent_of_the_mean_size": 3.7, "mean_absolute_difference_in_changes_between_members_as_percent_of_their_mean_size": 11.8}, "PBEsol against r²SCAN": {"on_each_member's_sign": {"agree": 3, "disagree": 0}, "on_each_pair's_order": {"agree": 3, "disagree": 0}, "mean_difference": -10.0, "mean_absolute_difference_as_percent_of_the_mean_size": 1.7, "mean_absolute_difference_in_changes_between_members_as_percent_of_their_mean_size": 9.0}, "RPBE against r²SCAN": {"on_each_member's_sign": {"agree": 3, "disagree": 0}, "on_each_pair's_order": {"agree": 3, "disagree": 0}, "mean_difference": -20.7, "mean_absolute_difference_as_percent_of_the_mean_size": 1.9, "mean_absolute_difference_in_changes_between_members_as_percent_of_their_mean_size": 5.0}}}]}